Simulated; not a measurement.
{"property": "binding of a point defect to a dislocation", "host": "Cu", "host_structure": "fcc", "dislocation": "1/2⟨110⟩ 60° dislocation", "burgers_vector": "1/2⟨110⟩, 2.52 Å long", "line": "⟨110⟩", "glide_plane": "{111}", "defect": "Ag in place of Cu", "series": ["Substitutes for Cu, and its vacancy, at the 1/2⟨110⟩ 60° dislocation in Cu, by defect", "Ag in place of Cu at the dislocations of Cu, by dislocation", "Substitutional Ag at the 1/2⟨110⟩ 60° dislocation in fcc elements, by host"], "definition": "The defect's energy in the perfect crystal less that at its best place found at the core, each over the same cell without it, so that a positive value means attraction. The defect is defined by the atoms added and removed, and may take any shape.", "cell": "A periodic cell of 630 atoms, 7.6 Å long along the line, has two straight dislocations of opposite sign. Each lies 22 Å from the nearest other, and the cell was strained to cancel its mean normal stresses across the line, which leaves shear stresses of up to 0.9 GPa. Like dislocations repeat every 38 Å on a glide plane, which makes a split or spread core narrower than a lone one. One dislocation takes the defect.", "method": "Plane-wave PAW DFT in our DFT code, at 0 K, with no vibrations or spin–orbit coupling. Every run has a cutoff of 330 eV (the middle of its fade, and below the program's default for many elements), with our DFT code's larger frozen core for Cu, and Gaussian smearing of 0.25 eV. PBEsol relaxed the structures, at its own lattice. The values in r²SCAN and RPBE are single points on those, scaled to each one's own volume. Each supercell's energy follows our DFT code's search for lower electronic states, magnetic ones included. The reference is a perfect supercell of 243 atoms with the same length along the line. Forces are under 0.02 eV/Å, with the atoms over 10 Å across the line from the defect held, on a 1×1×2 k-mesh that is shifted by a quarter step. Half-shifted meshes of 2×3×8 and 3×3×8 in the two cells, run from the same moments with no new search, change PBEsol's binding by +0.00 eV, which is added to each method's value. They also decide between places within 0.08 eV.", "search": "At the core the learned potential PET-MAD made 42 relaxations, from unlike sites and from random leaps. DFT relaxed 4 structures: the lowest of those and some sites picked for their strain or bonding. The perfect crystal was searched likewise, with 1 in DFT.", "known_errors": "This kind of calculation narrowly missed its check against measurements. r²SCAN gave 9 of 13 bindings within a factor of 1.5 (median error 18%), while H in Al, N in Fe, O in Ta and Ag in Al were 36 to 70% too weak. Differences between like cases had 13 of 16 signs right, but a median error of 53%, where 50% was allowed. That covers only the hosts Al, Fe, Ni, Cu, Ag, Ta and W. In a test with embedded-atom potentials, this cell bound a vacancy 15% more strongly in Al and 26% more strongly in Cu than a cell over twice as wide. In 5 DFT repeats, a line at least half as long again changed the binding by 0.015 eV (3%) on average. In 11 random cases, a search twice as wide and from another seed changed none by over 0.03 eV (3%). On nine bindings in Al, Cu, Mo and W, eight of them in smaller cells, r²SCAN in VASP differed by 0.012 eV (2%) on average, and by at most 0.035 eV (9%). On 27 in Al, Nb and Ta it differed by 0.029 eV (4%) on average, and most for Fe, whose moments differed too: by 0.12 eV (14%) in Ta, and by 0.23 eV in Nb, where our DFT code found no binding. In 58 tests of r²SCAN, PBEsol and RPBE on small cells, these settings gave forces within 0.5% of those at 600 eV with the default cores.", "binding_energy_eV": {"PBEsol": 0.28, "r²SCAN": 0.29, "RPBE": 0.24}, "agreement": "All find attraction. They span 0.05 eV, or 19% of their mean size.", "by_place": {"about": "PBEsol's binding at each unlike place that it relaxed, on the relaxations' mesh, plus the finer meshes' change of the best place's binding. So the other rows can be 0.1 eV off.", "columns": ["x from the core's middle (Å)", "y", "the clean site's volume (% over the crystal's)", "nearest atoms", "binding (eV)"], "rows": [[-3.2, 1.3, 5.9, "13 Cu at 2.53–2.96 Å", 0.28], [-5.5, 1.3, 5.1, "13 Cu at 2.53–3.04 Å", 0.25], [15.7, -0.4, -0.2, "12 Cu at 2.56–2.59 Å", -0.01, "between the dislocations"], [-3.3, -0.8, -2.9, "12 Cu at 2.48–3.06 Å", -0.19]]}, "structures_in_PBEsol": {"about": "Of the main states. Atoms are given in Å from the guest, with z along the line, and at the core y normal to {111}. The crystal's nearest neighbours are 2.52 Å apart. A Löwdin charge depends on its basis, and suits only a comparison of the two places.", "clean_core": {"atoms_unlike_the_crystal's_by_common_neighbour_analysis_in_2.52_ang_of_line": {"hcp": 6, "other": 5}}, "at_the_core": {"ang_from_the_core's_middle": 3.5, "side": "away from the extra half-plane (stretched)", "clean_site's_Voronoi_volume_percent_over_the_crystal's": 5.9, "nearest_atoms": "13 Cu at 2.53–2.96 Å", "ang_off_its_site": 0.01, "host_atoms_that_moved_over_0.3_bonds": 0, "Lowdin_charge_e": 0.2, "moment_added_to_the_cell_muB": 0.0, "atoms": ["Ag 0.00 0.00 0.00", "Cu -0.10 -2.20 1.24", "Cu -0.83 2.11 -1.20", "Cu -0.02 -0.02 -2.56", "Cu -0.03 -0.01 2.56", "Cu -0.09 -2.19 -1.33", "Cu 1.54 2.08 0.11", "Cu -0.82 2.09 1.37", "Cu 2.40 0.01 -1.27", "Cu 2.39 0.02 1.28", "Cu -2.41 0.08 -1.27", "Cu -2.41 0.08 1.28", "Cu 1.95 -2.10 -0.06", "Cu -2.15 -2.04 -0.04", "Cu 1.47 2.01 -2.41", "Cu 1.48 2.02 2.62", "Cu -3.08 2.15 0.07"]}, "in_the_perfect_crystal": {"nearest_atoms": "12 Cu at 2.56–2.58 Å", "ang_off_its_site": 0.0, "host_atoms_that_moved_over_0.3_bonds": 0, "Lowdin_charge_e": 0.2, "moment_added_to_the_cell_muB": 0.0, "atoms": ["Ag 0.00 0.00 0.00", "Cu 0.00 0.00 -2.56", "Cu 0.00 0.00 2.56", "Cu -2.24 0.00 -1.28", "Cu 1.49 2.11 0.00", "Cu -1.49 -2.11 0.00", "Cu 2.24 0.00 -1.29", "Cu 0.75 -2.11 -1.28", "Cu 2.24 0.00 1.29", "Cu -2.24 0.00 1.29", "Cu -0.75 2.11 -1.29", "Cu -0.75 2.11 1.29", "Cu 0.75 -2.11 1.29", "Cu -1.45 -2.06 -2.52", "Cu 1.45 2.06 -2.52", "Cu -1.45 -2.06 2.52", "Cu 1.45 2.06 2.52", "Cu -2.91 2.06 0.00", "Cu 2.91 -2.06 0.00"]}}, "run_times": ["PBEsol relaxation of the host alone in the dipole's cell, with a search for lower electronic states, in our DFT code (630 atoms): 127 s on one H100.", "a search of a defect's sites and shapes, with the learned potential PET-MAD, 2 runs (243 to 630 atoms): 102 to 121 s each on 16 vCPUs (Intel Xeon).", "PBEsol relaxation of the defect in the dipole's cell, with a search for lower electronic states, in our DFT code (630 atoms): 124 s on one H100.", "PBEsol relaxation of the defect in the dipole's cell, with a search for lower electronic states, in our DFT code, 3 runs (630 atoms): 107 to 114 s each on one H200.", "PBEsol single point of the host alone in the dipole's cell, on a finer mesh, in our DFT code (630 atoms): 132 s on one H100.", "PBEsol single point of the defect in the dipole's cell, on a finer mesh, in our DFT code, 2 runs (630 atoms): 92 to 95 s each on one H200.", "r²SCAN single point of the defect in the dipole's cell, with a search for lower electronic states, in our DFT code (630 atoms): 184 s on one H100.", "r²SCAN single point of the host alone in the dipole's cell, with a search for lower electronic states, in our DFT code (630 atoms): 168 s on one H200.", "RPBE single point of the defect in the dipole's cell, with a search for lower electronic states, in our DFT code (630 atoms): 105 s on one H200.", "RPBE single point of the host alone in the dipole's cell, with a search for lower electronic states, in our DFT code (630 atoms): 108 s on one H200.", "PBEsol relaxation of the host alone in the perfect supercell, with a search for lower electronic states, in our DFT code (243 atoms): 452 s on 16 vCPUs (AMD EPYC).", "PBEsol relaxation of the defect in the perfect supercell, with a search for lower electronic states, in our DFT code (243 atoms): 738 s on 16 vCPUs (AMD EPYC).", "PBEsol single point of the host alone in the perfect supercell, on a finer mesh, in our DFT code (243 atoms): 25 s on one H100.", "PBEsol single point of the defect in the perfect supercell, on a finer mesh, in our DFT code (243 atoms): 26 s on one H100.", "r²SCAN single point of the defect in the perfect supercell, with a search for lower electronic states, in our DFT code (243 atoms): 1,166 s on 16 vCPUs (AMD EPYC).", "r²SCAN single point of the host alone in the perfect supercell, with a search for lower electronic states, in our DFT code (243 atoms): 711 s on 16 vCPUs (AMD EPYC).", "RPBE single point of the defect in the perfect supercell, with a search for lower electronic states, in our DFT code (243 atoms): 867 s on 16 vCPUs (AMD EPYC).", "RPBE single point of the host alone in the perfect supercell, with a search for lower electronic states, in our DFT code (243 atoms): 420 s on 16 vCPUs (AMD EPYC)."]}